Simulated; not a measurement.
{"series": "Thermal ALD on Rh(211) with Al(CH3)3", "what_changes": "the metal's precursor", "about": "These values are gathered from the members' own records, and the series may have further members that aren't given here. A pair of members is compared in the methods that have both. The methods disagree on it if two put it in opposite orders, each by more than any stated margin, and it's otherwise too close to tell if one is within that margin. Signs are counted likewise. A percentage is null where the mean size is within the margin. Agreement between methods doesn't show that they're right.", "quantities": [{"quantity": "the lowest temperature at which the precursor by itself goes on depositing its metal, or a carbide, nitride, oxide or phosphide of it, in K", "methods_and_checks": ["Our own mean-field simulations of thermal ALD on one face of the film, every 25 °C from 50 to 650 °C, with rate constants from plane-wave DFT: rev-vdW-DF2's structures and vibrations, and each functional's single points. Doses are 10 Pa of the precursor for 2 s and 100 Pa of each co-reactant for 10 s. optB88-vdW is close kin to rev-vdW-DF2, and RPBE has no dispersion, which can give a molecule a false barrier to landing. The model has only the film's own surface and buries free carbon only where a quantity says so, so it can miss the decomposition that ends a real window. It assumes that by-products never return, so that an uphill cycle can run, that a dose of Si or B limits itself, and that just one layer of a compound film can react in a cycle, and mixes freely. It also assumes that H and a co-reactant's own species don't crowd the precursor's, though in DFT's layers they do. Many windows rest on that, so a note gives rev-vdW-DF2's value with shared crowding where it differs. Each cycle has its own list of steps, whose choice can change a carbon-bearing precursor's growth hundreds of times, and decide whether there is any. A full layer can jam, since a step's products need their whole size in it, which can give a false lack of growth. Growth can be very sensitive to those sizes: making one residue 7% smaller cut one cycle's a hundredfold, and giving fragments that differ only in H their own sizes, in place of one, moved some onsets by over 200 K, in several functionals alike. Growth counts as the film's where it's near its composition, the precursor doesn't go on depositing with its residues, and no one foreign solid stays favoured, with over one atom a nm² of its foreign elements on the face, through all the doses (in unlimited growth, the precursor's) of the last cycle, or of most of the last ones where they swing. One usually is after some dose, so a real film may be impure. Growth doesn't count as self-limited where a longer dose of the precursor, or of a co-reactant with Al or Zn, was found to raise the deposit steeply, to several layers. All four functionals put every checked deposition from a halide, a carbonyl or RuO4 too far uphill, by about half of its enthalpy's mean size, so a lack of growth, or etching, may be false even where they agree. This model missed our pass mark against published processes (70% of each outcome right, and temperatures within 50 K, better than guessing their median and 75% in order). So did an earlier version, whose cases guided its changes. It ran at its own doses, on flat faces, and is fitted to no case, but wasn't built blind to any. Growth counted, self-limited or not, at any temperature that the paper tried, unless one foreign solid stayed favoured. The figures are rev-vdW-DF2's. Its new cases are too few for a pass. Of 6 processes that grew the metal, it grew it in 3, but all of those are just old cases with one more dose. In 6 that grew an oxide or a nitride, it grew no metal, but nothing else either. For 7 precursors, its temperatures of decomposition were a mean 219 K from the published ones (42% of the absolute temperature; +162 K with its sign), or 120 K (23%; +40 K) if their carbon can become graphite, against 85 K for guessing their median. Many of the published ones are only upper bounds, and one is disputed. On the old cases, which are no test of the changes, it grew the metal in 19 of the 24 that did (RPBE in 4, and rev-vdW-DF2 in 2 if every adsorbate crowds every other), and wrongly in 3 of the 11 that didn't. It was off by 78 K (16%; +58 K) in 18 lowest reported temperatures of growth, against 47 K for guessing, and by 267 K (50%; +255 K) in 8 of decomposition, or 126 K (24%; +37 K) with graphite, against 86 K. Temperatures outside 50 to 650 °C count as those ends, and without graphite 9 of the 15 precursors didn't decompose below 650 °C. Most of the processes that grew the metal burn the ligands of Ru, Rh or Ir, and none confirms the model's growth from a chloride, or of a silicide or an aluminide. The model also missed our pass mark on published processes for Co, Cu, Ni, Pt, W and four nitrides, with no silicide or aluminide among them. They were listed beforehand, but the model was then changed after runs on closely related cycles, and a few weren't calculated. In rev-vdW-DF2 it grew the metal in 13 of 15 that did (7 if every adsorbate crowds every other, and 4 in RPBE), though two of those were only a Cu precursor's own decomposition. The count stayed at 13 until more of nitrogen's steps were added, which made it 14, but that came after these results had been seen, so the gain is no test. It grew the metal in just 2 of 12 more that had been set aside as poorer tests. It grew a conducting nitride in 2 of 10 that did, and only from 450 °C. Of 28 that gave an oxide, another nitride or nothing, it wrongly grew the conductor in 11 (4 with that crowding), and nothing in 14. With O₂ or O₃ as the only co-reactant, all 12 processes of Co, Cu, Ni and W really gave oxides, but it gave the metal in 7. It was off by a mean 122 K (23% of the absolute temperature; +89 K with its sign) in 11 lowest reported temperatures of growth, most of all on the nitrides, against 79 K for guessing their median. In 11 temperatures of decomposition, many only bounds and none on Cu or Ni, it was off by 264 K (51%; +264 K), or 135 K (26%; +84 K) with graphite, against 66 K. Those figures count as 650 °C the 2 that didn't grow below that, and the 7 that didn't decompose (1 with graphite)."], "members": [{"member": "Rh(C2H4)2(acac)", "note": "No temperature can be given in rev-vdW-DF2, r²SCAN+rVV10, optB88-vdW and RPBE. In the model all sites are alike, and each fragment and top has the best place that was found, so on this face every site can act as the step's edge, and the terraces have no paths of their own. The precursor's carbon has no sink in the model's main runs, so any that stays shuts the face, and limits the growth by assumption. A lack of deposition by the precursor alone, or a window's upper end, is therefore no sign that it's stable. In the other limit, if its carbon can also become graphite with no barrier, which may be too easy, the precursor alone first goes on depositing at 150 °C in rev-vdW-DF2. Only bare C atoms and chains become graphite, so any other fragments can jam the face, and delay that by over 100 K. Near or below the simulated amounts of C*, DFT's layers rebuild the face or react, so their saturation is unsure, and a real face may go on reacting."}, {"member": "Rh(acac)(CO)2", "note": "No temperature can be given in rev-vdW-DF2, r²SCAN+rVV10, optB88-vdW and RPBE. In the model all sites are alike, and each fragment and top has the best place that was found, so on this face every site can act as the step's edge, and the terraces have no paths of their own. As the precursor lands, a ligand already lets go of much of its hold on the metal, so its binding includes that, and its first barriers aren't those of the whole molecule. Whether a search finds such a form is partly chance, and can make similar precursors' binding differ by over 2 eV. The precursor's carbon has no sink in the model's main runs, so any that stays shuts the face, and limits the growth by assumption. A lack of deposition by the precursor alone, or a window's upper end, is therefore no sign that it's stable. In the other limit, if its carbon can also become graphite with no barrier, which may be too easy, the precursor alone first goes on depositing at 125 °C in rev-vdW-DF2. Only bare C atoms and chains become graphite, so any other fragments can jam the face, and delay that by over 100 K. Near or below the simulated amounts of C*, DFT's layers rebuild the face or react, so their saturation is unsure, and a real face may go on reacting."}, {"member": "Rh(acac)(cod)", "note": "No temperature can be given in rev-vdW-DF2, r²SCAN+rVV10, optB88-vdW and RPBE. In the model all sites are alike, and each fragment and top has the best place that was found, so on this face every site can act as the step's edge, and the terraces have no paths of their own. As the precursor lands, a ligand already lets go of much of its hold on the metal, so its binding includes that, and its first barriers aren't those of the whole molecule. Whether a search finds such a form is partly chance, and can make similar precursors' binding differ by over 2 eV. The precursor's carbon has no sink in the model's main runs, so any that stays shuts the face, and limits the growth by assumption. A lack of deposition by the precursor alone, or a window's upper end, is therefore no sign that it's stable. In the other limit, if its carbon can also become graphite with no barrier, which may be too easy, the precursor alone first goes on depositing at 275 °C in rev-vdW-DF2. Only bare C atoms and chains become graphite, so any other fragments can jam the face, and delay that by over 100 K."}, {"member": "Rh(acac)3", "note": "No temperature can be given in rev-vdW-DF2, r²SCAN+rVV10, optB88-vdW and RPBE. In the model all sites are alike, and each fragment and top has the best place that was found, so on this face every site can act as the step's edge, and the terraces have no paths of their own. The precursor's carbon has no sink in the model's main runs, so any that stays shuts the face, and limits the growth by assumption. A lack of deposition by the precursor alone, or a window's upper end, is therefore no sign that it's stable. In the other limit, if its carbon can also become graphite with no barrier, which may be too easy, the precursor alone first goes on depositing at 200 °C in rev-vdW-DF2. Only bare C atoms and chains become graphite, so any other fragments can jam the face, and delay that by over 100 K. Near or below the simulated amounts of C*, DFT's layers rebuild the face or react, so their saturation is unsure, and a real face may go on reacting."}, {"member": "Rh(hfac)(CO)2", "note": "No temperature can be given in rev-vdW-DF2, r²SCAN+rVV10, optB88-vdW and RPBE. In the model all sites are alike, and each fragment and top has the best place that was found, so on this face every site can act as the step's edge, and the terraces have no paths of their own. As the precursor lands, a ligand already lets go of much of its hold on the metal, so its binding includes that, and its first barriers aren't those of the whole molecule. Whether a search finds such a form is partly chance, and can make similar precursors' binding differ by over 2 eV. The precursor's carbon has no sink in the model's main runs, so any that stays shuts the face, and limits the growth by assumption. A lack of deposition by the precursor alone, or a window's upper end, is therefore no sign that it's stable. In the other limit, if its carbon can also become graphite with no barrier, which may be too easy, the precursor alone still stops up to 650 °C in rev-vdW-DF2. Other residues, or fragments that don't reach bare C, can still shut the face, so that is no sign of stability either. Near or below the simulated amounts of C*, DFT's layers rebuild the face or react, so their saturation is unsure, and a real face may go on reacting."}, {"member": "[RhCl(CO)2]2", "note": "In the model all sites are alike, and each fragment and top has the best place that was found, so on this face every site can act as the step's edge, and the terraces have no paths of their own. The precursor's carbon has no sink in the model's main runs, so any that stays shuts the face, and limits the growth by assumption. A lack of deposition by the precursor alone, or a window's upper end, is therefore no sign that it's stable. In the other limit, if its carbon can also become graphite with no barrier, which may be too easy, the precursor alone first goes on depositing at 175 °C in rev-vdW-DF2. Only bare C atoms and chains become graphite, so any other fragments can jam the face, and delay that by over 100 K. RhCl3 (which is assumed to be as volatile as RhI3) leaves as fast as its vapour pressure in the model allows at 475 to 575 °C in rev-vdW-DF2; 550 to 650 °C in r²SCAN+rVV10; 525 to 650 °C in optB88-vdW. That rate is an upper bound, and the pressure can be several powers of ten off, so any etching, onset or end of growth there is unsure. Near or below the simulated amounts of C*, DFT's layers rebuild the face or react, so their saturation is unsure, and a real face may go on reacting.", "rev-vdW-DF2": 448.0, "r²SCAN+rVV10": 498.0, "optB88-vdW": 473.0, "RPBE": 423.0}, {"member": "[RhCl(PF3)2]2", "note": "In the model all sites are alike, and each fragment and top has the best place that was found, so on this face every site can act as the step's edge, and the terraces have no paths of their own. RhCl3 (which is assumed to be as volatile as RhI3) leaves as fast as its vapour pressure in the model allows at 550 to 625 °C in r²SCAN+rVV10; 525 to 550 °C in optB88-vdW. That rate is an upper bound, and the pressure can be several powers of ten off, so any etching, onset or end of growth there is unsure.", "rev-vdW-DF2": 573.0, "r²SCAN+rVV10": 648.0, "optB88-vdW": 573.0, "RPBE": 523.0}], "agreement": {"margin": 25.0, "all methods but RPBE": {"on_each_member's_sign": {"agree": 2, "disagree": 0}, "on_each_pair's_order": {"agree": 1, "disagree": 0}}, "all methods": {"on_each_member's_sign": {"agree": 2, "disagree": 0}, "on_each_pair's_order": {"agree": 1, "disagree": 0}}, "r²SCAN+rVV10 against rev-vdW-DF2": {"on_each_member's_sign": {"agree": 2, "disagree": 0}, "on_each_pair's_order": {"agree": 1, "disagree": 0}, "mean_difference": 62.5, "mean_absolute_difference_as_percent_of_the_mean_size": 12.2, "mean_absolute_difference_in_changes_between_members_as_percent_of_their_mean_size": 20.0}, "optB88-vdW against rev-vdW-DF2": {"on_each_member's_sign": {"agree": 2, "disagree": 0}, "on_each_pair's_order": {"agree": 1, "disagree": 0}, "mean_difference": 12.5, "mean_absolute_difference_as_percent_of_the_mean_size": 2.4, "mean_absolute_difference_in_changes_between_members_as_percent_of_their_mean_size": 20.0}, "RPBE against rev-vdW-DF2": {"on_each_member's_sign": {"agree": 2, "disagree": 0}, "on_each_pair's_order": {"agree": 1, "disagree": 0}, "mean_difference": -37.5, "mean_absolute_difference_as_percent_of_the_mean_size": 7.3, "mean_absolute_difference_in_changes_between_members_as_percent_of_their_mean_size": 20.0}}}, {"quantity": "the lowest temperature at which one dose of the precursor by itself leaves a C atom a nm² in broken ligands, in K", "methods_and_checks": ["Our own mean-field simulations of thermal ALD on one face of the film, every 25 °C from 50 to 650 °C, with rate constants from plane-wave DFT: rev-vdW-DF2's structures and vibrations, and each functional's single points. Doses are 10 Pa of the precursor for 2 s and 100 Pa of each co-reactant for 10 s. optB88-vdW is close kin to rev-vdW-DF2, and RPBE has no dispersion, which can give a molecule a false barrier to landing. The model has only the film's own surface and buries free carbon only where a quantity says so, so it can miss the decomposition that ends a real window. It assumes that by-products never return, so that an uphill cycle can run, that a dose of Si or B limits itself, and that just one layer of a compound film can react in a cycle, and mixes freely. It also assumes that H and a co-reactant's own species don't crowd the precursor's, though in DFT's layers they do. Many windows rest on that, so a note gives rev-vdW-DF2's value with shared crowding where it differs. Each cycle has its own list of steps, whose choice can change a carbon-bearing precursor's growth hundreds of times, and decide whether there is any. A full layer can jam, since a step's products need their whole size in it, which can give a false lack of growth. Growth can be very sensitive to those sizes: making one residue 7% smaller cut one cycle's a hundredfold, and giving fragments that differ only in H their own sizes, in place of one, moved some onsets by over 200 K, in several functionals alike. Growth counts as the film's where it's near its composition, the precursor doesn't go on depositing with its residues, and no one foreign solid stays favoured, with over one atom a nm² of its foreign elements on the face, through all the doses (in unlimited growth, the precursor's) of the last cycle, or of most of the last ones where they swing. One usually is after some dose, so a real film may be impure. Growth doesn't count as self-limited where a longer dose of the precursor, or of a co-reactant with Al or Zn, was found to raise the deposit steeply, to several layers. All four functionals put every checked deposition from a halide, a carbonyl or RuO4 too far uphill, by about half of its enthalpy's mean size, so a lack of growth, or etching, may be false even where they agree. This model missed our pass mark against published processes (70% of each outcome right, and temperatures within 50 K, better than guessing their median and 75% in order). So did an earlier version, whose cases guided its changes. It ran at its own doses, on flat faces, and is fitted to no case, but wasn't built blind to any. Growth counted, self-limited or not, at any temperature that the paper tried, unless one foreign solid stayed favoured. The figures are rev-vdW-DF2's. Its new cases are too few for a pass. Of 6 processes that grew the metal, it grew it in 3, but all of those are just old cases with one more dose. In 6 that grew an oxide or a nitride, it grew no metal, but nothing else either. For 7 precursors, its temperatures of decomposition were a mean 219 K from the published ones (42% of the absolute temperature; +162 K with its sign), or 120 K (23%; +40 K) if their carbon can become graphite, against 85 K for guessing their median. Many of the published ones are only upper bounds, and one is disputed. On the old cases, which are no test of the changes, it grew the metal in 19 of the 24 that did (RPBE in 4, and rev-vdW-DF2 in 2 if every adsorbate crowds every other), and wrongly in 3 of the 11 that didn't. It was off by 78 K (16%; +58 K) in 18 lowest reported temperatures of growth, against 47 K for guessing, and by 267 K (50%; +255 K) in 8 of decomposition, or 126 K (24%; +37 K) with graphite, against 86 K. Temperatures outside 50 to 650 °C count as those ends, and without graphite 9 of the 15 precursors didn't decompose below 650 °C. Most of the processes that grew the metal burn the ligands of Ru, Rh or Ir, and none confirms the model's growth from a chloride, or of a silicide or an aluminide. The model also missed our pass mark on published processes for Co, Cu, Ni, Pt, W and four nitrides, with no silicide or aluminide among them. They were listed beforehand, but the model was then changed after runs on closely related cycles, and a few weren't calculated. In rev-vdW-DF2 it grew the metal in 13 of 15 that did (7 if every adsorbate crowds every other, and 4 in RPBE), though two of those were only a Cu precursor's own decomposition. The count stayed at 13 until more of nitrogen's steps were added, which made it 14, but that came after these results had been seen, so the gain is no test. It grew the metal in just 2 of 12 more that had been set aside as poorer tests. It grew a conducting nitride in 2 of 10 that did, and only from 450 °C. Of 28 that gave an oxide, another nitride or nothing, it wrongly grew the conductor in 11 (4 with that crowding), and nothing in 14. With O₂ or O₃ as the only co-reactant, all 12 processes of Co, Cu, Ni and W really gave oxides, but it gave the metal in 7. It was off by a mean 122 K (23% of the absolute temperature; +89 K with its sign) in 11 lowest reported temperatures of growth, most of all on the nitrides, against 79 K for guessing their median. In 11 temperatures of decomposition, many only bounds and none on Cu or Ni, it was off by 264 K (51%; +264 K), or 135 K (26%; +84 K) with graphite, against 66 K. Those figures count as 650 °C the 2 that didn't grow below that, and the 7 that didn't decompose (1 with graphite)."], "members": [{"member": "Rh(C2H4)2(acac)", "note": "None up to 923 K in RPBE. Perhaps lower in rev-vdW-DF2, r²SCAN+rVV10 and optB88-vdW. In the model all sites are alike, and each fragment and top has the best place that was found, so on this face every site can act as the step's edge, and the terraces have no paths of their own. The precursor's carbon has no sink in the model's main runs, so any that stays shuts the face, and limits the growth by assumption. A lack of deposition by the precursor alone, or a window's upper end, is therefore no sign that it's stable. In the other limit, if its carbon can also become graphite with no barrier, which may be too easy, the precursor alone first goes on depositing at 150 °C in rev-vdW-DF2. Only bare C atoms and chains become graphite, so any other fragments can jam the face, and delay that by over 100 K. Near or below the simulated amounts of C*, DFT's layers rebuild the face or react, so their saturation is unsure, and a real face may go on reacting.", "rev-vdW-DF2": 323.0, "r²SCAN+rVV10": 323.0, "optB88-vdW": 323.0}, {"member": "Rh(acac)(CO)2", "note": "Perhaps lower in rev-vdW-DF2, r²SCAN+rVV10, optB88-vdW and RPBE. In the model all sites are alike, and each fragment and top has the best place that was found, so on this face every site can act as the step's edge, and the terraces have no paths of their own. As the precursor lands, a ligand already lets go of much of its hold on the metal, so its binding includes that, and its first barriers aren't those of the whole molecule. Whether a search finds such a form is partly chance, and can make similar precursors' binding differ by over 2 eV. The precursor's carbon has no sink in the model's main runs, so any that stays shuts the face, and limits the growth by assumption. A lack of deposition by the precursor alone, or a window's upper end, is therefore no sign that it's stable. In the other limit, if its carbon can also become graphite with no barrier, which may be too easy, the precursor alone first goes on depositing at 125 °C in rev-vdW-DF2. Only bare C atoms and chains become graphite, so any other fragments can jam the face, and delay that by over 100 K. Near or below the simulated amounts of C*, DFT's layers rebuild the face or react, so their saturation is unsure, and a real face may go on reacting.", "rev-vdW-DF2": 323.0, "r²SCAN+rVV10": 323.0, "optB88-vdW": 323.0, "RPBE": 323.0}, {"member": "Rh(acac)(cod)", "note": "Perhaps lower in rev-vdW-DF2, r²SCAN+rVV10, optB88-vdW and RPBE. In the model all sites are alike, and each fragment and top has the best place that was found, so on this face every site can act as the step's edge, and the terraces have no paths of their own. As the precursor lands, a ligand already lets go of much of its hold on the metal, so its binding includes that, and its first barriers aren't those of the whole molecule. Whether a search finds such a form is partly chance, and can make similar precursors' binding differ by over 2 eV. The precursor's carbon has no sink in the model's main runs, so any that stays shuts the face, and limits the growth by assumption. A lack of deposition by the precursor alone, or a window's upper end, is therefore no sign that it's stable. In the other limit, if its carbon can also become graphite with no barrier, which may be too easy, the precursor alone first goes on depositing at 275 °C in rev-vdW-DF2. Only bare C atoms and chains become graphite, so any other fragments can jam the face, and delay that by over 100 K.", "rev-vdW-DF2": 323.0, "r²SCAN+rVV10": 323.0, "optB88-vdW": 323.0, "RPBE": 323.0}, {"member": "Rh(acac)3", "note": "None up to 923 K in RPBE. Perhaps lower in rev-vdW-DF2, r²SCAN+rVV10 and optB88-vdW. In the model all sites are alike, and each fragment and top has the best place that was found, so on this face every site can act as the step's edge, and the terraces have no paths of their own. The precursor's carbon has no sink in the model's main runs, so any that stays shuts the face, and limits the growth by assumption. A lack of deposition by the precursor alone, or a window's upper end, is therefore no sign that it's stable. In the other limit, if its carbon can also become graphite with no barrier, which may be too easy, the precursor alone first goes on depositing at 200 °C in rev-vdW-DF2. Only bare C atoms and chains become graphite, so any other fragments can jam the face, and delay that by over 100 K. Near or below the simulated amounts of C*, DFT's layers rebuild the face or react, so their saturation is unsure, and a real face may go on reacting.", "rev-vdW-DF2": 323.0, "r²SCAN+rVV10": 323.0, "optB88-vdW": 323.0}, {"member": "Rh(hfac)(CO)2", "note": "Perhaps lower in rev-vdW-DF2, r²SCAN+rVV10, optB88-vdW and RPBE. In the model all sites are alike, and each fragment and top has the best place that was found, so on this face every site can act as the step's edge, and the terraces have no paths of their own. As the precursor lands, a ligand already lets go of much of its hold on the metal, so its binding includes that, and its first barriers aren't those of the whole molecule. Whether a search finds such a form is partly chance, and can make similar precursors' binding differ by over 2 eV. The precursor's carbon has no sink in the model's main runs, so any that stays shuts the face, and limits the growth by assumption. A lack of deposition by the precursor alone, or a window's upper end, is therefore no sign that it's stable. In the other limit, if its carbon can also become graphite with no barrier, which may be too easy, the precursor alone still stops up to 650 °C in rev-vdW-DF2. Other residues, or fragments that don't reach bare C, can still shut the face, so that is no sign of stability either. Near or below the simulated amounts of C*, DFT's layers rebuild the face or react, so their saturation is unsure, and a real face may go on reacting.", "rev-vdW-DF2": 323.0, "r²SCAN+rVV10": 323.0, "optB88-vdW": 323.0, "RPBE": 323.0}, {"member": "[RhCl(CO)2]2", "note": "None up to 923 K in rev-vdW-DF2, r²SCAN+rVV10, optB88-vdW and RPBE. In the model all sites are alike, and each fragment and top has the best place that was found, so on this face every site can act as the step's edge, and the terraces have no paths of their own. The precursor's carbon has no sink in the model's main runs, so any that stays shuts the face, and limits the growth by assumption. A lack of deposition by the precursor alone, or a window's upper end, is therefore no sign that it's stable. In the other limit, if its carbon can also become graphite with no barrier, which may be too easy, the precursor alone first goes on depositing at 175 °C in rev-vdW-DF2. Only bare C atoms and chains become graphite, so any other fragments can jam the face, and delay that by over 100 K. RhCl3 (which is assumed to be as volatile as RhI3) leaves as fast as its vapour pressure in the model allows at 475 to 575 °C in rev-vdW-DF2; 550 to 650 °C in r²SCAN+rVV10; 525 to 650 °C in optB88-vdW. That rate is an upper bound, and the pressure can be several powers of ten off, so any etching, onset or end of growth there is unsure. Near or below the simulated amounts of C*, DFT's layers rebuild the face or react, so their saturation is unsure, and a real face may go on reacting."}], "agreement": {"margin": 25.0, "all methods but RPBE": {"on_each_member's_sign": {"agree": 5, "disagree": 0}, "on_each_pair's_order": {"agree": 0, "disagree": 0, "too_close_to_tell": 10}}, "all methods": {"on_each_member's_sign": {"agree": 5, "disagree": 0}, "on_each_pair's_order": {"agree": 0, "disagree": 0, "too_close_to_tell": 10}}, "r²SCAN+rVV10 against rev-vdW-DF2": {"on_each_member's_sign": {"agree": 5, "disagree": 0}, "on_each_pair's_order": {"agree": 0, "disagree": 0, "too_close_to_tell": 10}, "mean_difference": 0.0, "mean_absolute_difference_as_percent_of_the_mean_size": 0.0, "mean_absolute_difference_in_changes_between_members_as_percent_of_their_mean_size": null}, "optB88-vdW against rev-vdW-DF2": {"on_each_member's_sign": {"agree": 5, "disagree": 0}, "on_each_pair's_order": {"agree": 0, "disagree": 0, "too_close_to_tell": 10}, "mean_difference": 0.0, "mean_absolute_difference_as_percent_of_the_mean_size": 0.0, "mean_absolute_difference_in_changes_between_members_as_percent_of_their_mean_size": null}, "RPBE against rev-vdW-DF2": {"on_each_member's_sign": {"agree": 3, "disagree": 0}, "on_each_pair's_order": {"agree": 0, "disagree": 0, "too_close_to_tell": 3}, "mean_difference": 0.0, "mean_absolute_difference_as_percent_of_the_mean_size": 0.0, "mean_absolute_difference_in_changes_between_members_as_percent_of_their_mean_size": null}}}, {"quantity": "the lowest temperature at which the precursor by itself goes on depositing if its carbon can also become graphite with no barrier, in K", "methods_and_checks": ["Our own mean-field simulations of thermal ALD on one face of the film, every 25 °C from 50 to 650 °C, with rate constants from plane-wave DFT: rev-vdW-DF2's structures and vibrations, and each functional's single points. Doses are 10 Pa of the precursor for 2 s and 100 Pa of each co-reactant for 10 s. optB88-vdW is close kin to rev-vdW-DF2, and RPBE has no dispersion, which can give a molecule a false barrier to landing. The model has only the film's own surface and buries free carbon only where a quantity says so, so it can miss the decomposition that ends a real window. It assumes that by-products never return, so that an uphill cycle can run, that a dose of Si or B limits itself, and that just one layer of a compound film can react in a cycle, and mixes freely. It also assumes that H and a co-reactant's own species don't crowd the precursor's, though in DFT's layers they do. Many windows rest on that, so a note gives rev-vdW-DF2's value with shared crowding where it differs. Each cycle has its own list of steps, whose choice can change a carbon-bearing precursor's growth hundreds of times, and decide whether there is any. A full layer can jam, since a step's products need their whole size in it, which can give a false lack of growth. Growth can be very sensitive to those sizes: making one residue 7% smaller cut one cycle's a hundredfold, and giving fragments that differ only in H their own sizes, in place of one, moved some onsets by over 200 K, in several functionals alike. Growth counts as the film's where it's near its composition, the precursor doesn't go on depositing with its residues, and no one foreign solid stays favoured, with over one atom a nm² of its foreign elements on the face, through all the doses (in unlimited growth, the precursor's) of the last cycle, or of most of the last ones where they swing. One usually is after some dose, so a real film may be impure. Growth doesn't count as self-limited where a longer dose of the precursor, or of a co-reactant with Al or Zn, was found to raise the deposit steeply, to several layers. All four functionals put every checked deposition from a halide, a carbonyl or RuO4 too far uphill, by about half of its enthalpy's mean size, so a lack of growth, or etching, may be false even where they agree. This model missed our pass mark against published processes (70% of each outcome right, and temperatures within 50 K, better than guessing their median and 75% in order). So did an earlier version, whose cases guided its changes. It ran at its own doses, on flat faces, and is fitted to no case, but wasn't built blind to any. Growth counted, self-limited or not, at any temperature that the paper tried, unless one foreign solid stayed favoured. The figures are rev-vdW-DF2's. Its new cases are too few for a pass. Of 6 processes that grew the metal, it grew it in 3, but all of those are just old cases with one more dose. In 6 that grew an oxide or a nitride, it grew no metal, but nothing else either. For 7 precursors, its temperatures of decomposition were a mean 219 K from the published ones (42% of the absolute temperature; +162 K with its sign), or 120 K (23%; +40 K) if their carbon can become graphite, against 85 K for guessing their median. Many of the published ones are only upper bounds, and one is disputed. On the old cases, which are no test of the changes, it grew the metal in 19 of the 24 that did (RPBE in 4, and rev-vdW-DF2 in 2 if every adsorbate crowds every other), and wrongly in 3 of the 11 that didn't. It was off by 78 K (16%; +58 K) in 18 lowest reported temperatures of growth, against 47 K for guessing, and by 267 K (50%; +255 K) in 8 of decomposition, or 126 K (24%; +37 K) with graphite, against 86 K. Temperatures outside 50 to 650 °C count as those ends, and without graphite 9 of the 15 precursors didn't decompose below 650 °C. Most of the processes that grew the metal burn the ligands of Ru, Rh or Ir, and none confirms the model's growth from a chloride, or of a silicide or an aluminide. The model also missed our pass mark on published processes for Co, Cu, Ni, Pt, W and four nitrides, with no silicide or aluminide among them. They were listed beforehand, but the model was then changed after runs on closely related cycles, and a few weren't calculated. In rev-vdW-DF2 it grew the metal in 13 of 15 that did (7 if every adsorbate crowds every other, and 4 in RPBE), though two of those were only a Cu precursor's own decomposition. The count stayed at 13 until more of nitrogen's steps were added, which made it 14, but that came after these results had been seen, so the gain is no test. It grew the metal in just 2 of 12 more that had been set aside as poorer tests. It grew a conducting nitride in 2 of 10 that did, and only from 450 °C. Of 28 that gave an oxide, another nitride or nothing, it wrongly grew the conductor in 11 (4 with that crowding), and nothing in 14. With O₂ or O₃ as the only co-reactant, all 12 processes of Co, Cu, Ni and W really gave oxides, but it gave the metal in 7. It was off by a mean 122 K (23% of the absolute temperature; +89 K with its sign) in 11 lowest reported temperatures of growth, most of all on the nitrides, against 79 K for guessing their median. In 11 temperatures of decomposition, many only bounds and none on Cu or Ni, it was off by 264 K (51%; +264 K), or 135 K (26%; +84 K) with graphite, against 66 K. Those figures count as 650 °C the 2 that didn't grow below that, and the 7 that didn't decompose (1 with graphite)."], "members": [{"member": "Rh(C2H4)2(acac)", "note": "No temperature can be given in RPBE. In the model all sites are alike, and each fragment and top has the best place that was found, so on this face every site can act as the step's edge, and the terraces have no paths of their own. The precursor's carbon has no sink in the model's main runs, so any that stays shuts the face, and limits the growth by assumption. A lack of deposition by the precursor alone, or a window's upper end, is therefore no sign that it's stable. In the other limit, if its carbon can also become graphite with no barrier, which may be too easy, the precursor alone first goes on depositing at 150 °C in rev-vdW-DF2. Only bare C atoms and chains become graphite, so any other fragments can jam the face, and delay that by over 100 K. Near or below the simulated amounts of C*, DFT's layers rebuild the face or react, so their saturation is unsure, and a real face may go on reacting.", "rev-vdW-DF2": 423.0, "r²SCAN+rVV10": 448.0, "optB88-vdW": 423.0}, {"member": "Rh(acac)(CO)2", "note": "In the model all sites are alike, and each fragment and top has the best place that was found, so on this face every site can act as the step's edge, and the terraces have no paths of their own. As the precursor lands, a ligand already lets go of much of its hold on the metal, so its binding includes that, and its first barriers aren't those of the whole molecule. Whether a search finds such a form is partly chance, and can make similar precursors' binding differ by over 2 eV. The precursor's carbon has no sink in the model's main runs, so any that stays shuts the face, and limits the growth by assumption. A lack of deposition by the precursor alone, or a window's upper end, is therefore no sign that it's stable. In the other limit, if its carbon can also become graphite with no barrier, which may be too easy, the precursor alone first goes on depositing at 125 °C in rev-vdW-DF2. Only bare C atoms and chains become graphite, so any other fragments can jam the face, and delay that by over 100 K. Near or below the simulated amounts of C*, DFT's layers rebuild the face or react, so their saturation is unsure, and a real face may go on reacting.", "rev-vdW-DF2": 398.0, "r²SCAN+rVV10": 423.0, "optB88-vdW": 423.0, "RPBE": 398.0}, {"member": "Rh(acac)(cod)", "note": "No temperature can be given in RPBE. In the model all sites are alike, and each fragment and top has the best place that was found, so on this face every site can act as the step's edge, and the terraces have no paths of their own. As the precursor lands, a ligand already lets go of much of its hold on the metal, so its binding includes that, and its first barriers aren't those of the whole molecule. Whether a search finds such a form is partly chance, and can make similar precursors' binding differ by over 2 eV. The precursor's carbon has no sink in the model's main runs, so any that stays shuts the face, and limits the growth by assumption. A lack of deposition by the precursor alone, or a window's upper end, is therefore no sign that it's stable. In the other limit, if its carbon can also become graphite with no barrier, which may be too easy, the precursor alone first goes on depositing at 275 °C in rev-vdW-DF2. Only bare C atoms and chains become graphite, so any other fragments can jam the face, and delay that by over 100 K.", "rev-vdW-DF2": 548.0, "r²SCAN+rVV10": 623.0, "optB88-vdW": 523.0}, {"member": "Rh(acac)3", "note": "No temperature can be given in RPBE. In the model all sites are alike, and each fragment and top has the best place that was found, so on this face every site can act as the step's edge, and the terraces have no paths of their own. The precursor's carbon has no sink in the model's main runs, so any that stays shuts the face, and limits the growth by assumption. A lack of deposition by the precursor alone, or a window's upper end, is therefore no sign that it's stable. In the other limit, if its carbon can also become graphite with no barrier, which may be too easy, the precursor alone first goes on depositing at 200 °C in rev-vdW-DF2. Only bare C atoms and chains become graphite, so any other fragments can jam the face, and delay that by over 100 K. Near or below the simulated amounts of C*, DFT's layers rebuild the face or react, so their saturation is unsure, and a real face may go on reacting.", "rev-vdW-DF2": 473.0, "r²SCAN+rVV10": 523.0, "optB88-vdW": 473.0}, {"member": "Rh(hfac)(CO)2", "note": "No temperature can be given in rev-vdW-DF2, optB88-vdW and RPBE. In the model all sites are alike, and each fragment and top has the best place that was found, so on this face every site can act as the step's edge, and the terraces have no paths of their own. As the precursor lands, a ligand already lets go of much of its hold on the metal, so its binding includes that, and its first barriers aren't those of the whole molecule. Whether a search finds such a form is partly chance, and can make similar precursors' binding differ by over 2 eV. The precursor's carbon has no sink in the model's main runs, so any that stays shuts the face, and limits the growth by assumption. A lack of deposition by the precursor alone, or a window's upper end, is therefore no sign that it's stable. In the other limit, if its carbon can also become graphite with no barrier, which may be too easy, the precursor alone still stops up to 650 °C in rev-vdW-DF2. Other residues, or fragments that don't reach bare C, can still shut the face, so that is no sign of stability either. Near or below the simulated amounts of C*, DFT's layers rebuild the face or react, so their saturation is unsure, and a real face may go on reacting.", "r²SCAN+rVV10": 923.0}, {"member": "[RhCl(CO)2]2", "note": "In the model all sites are alike, and each fragment and top has the best place that was found, so on this face every site can act as the step's edge, and the terraces have no paths of their own. The precursor's carbon has no sink in the model's main runs, so any that stays shuts the face, and limits the growth by assumption. A lack of deposition by the precursor alone, or a window's upper end, is therefore no sign that it's stable. In the other limit, if its carbon can also become graphite with no barrier, which may be too easy, the precursor alone first goes on depositing at 175 °C in rev-vdW-DF2. Only bare C atoms and chains become graphite, so any other fragments can jam the face, and delay that by over 100 K. RhCl3 (which is assumed to be as volatile as RhI3) leaves as fast as its vapour pressure in the model allows at 475 to 575 °C in rev-vdW-DF2; 550 to 650 °C in r²SCAN+rVV10; 525 to 650 °C in optB88-vdW. That rate is an upper bound, and the pressure can be several powers of ten off, so any etching, onset or end of growth there is unsure. Near or below the simulated amounts of C*, DFT's layers rebuild the face or react, so their saturation is unsure, and a real face may go on reacting.", "rev-vdW-DF2": 448.0, "r²SCAN+rVV10": 498.0, "optB88-vdW": 473.0, "RPBE": 423.0}], "agreement": {"margin": 25.0, "all methods but RPBE": {"on_each_member's_sign": {"agree": 5, "disagree": 0}, "on_each_pair's_order": {"agree": 7, "disagree": 0, "too_close_to_tell": 3}}, "all methods": {"on_each_member's_sign": {"agree": 5, "disagree": 0}, "on_each_pair's_order": {"agree": 6, "disagree": 0, "too_close_to_tell": 4}}, "rev-vdW-DF2 against r²SCAN+rVV10": {"on_each_member's_sign": {"agree": 5, "disagree": 0}, "on_each_pair's_order": {"agree": 7, "disagree": 0, "too_close_to_tell": 3}, "mean_difference": -45.0, "mean_absolute_difference_as_percent_of_the_mean_size": 8.9, "mean_absolute_difference_in_changes_between_members_as_percent_of_their_mean_size": 26.3}, "optB88-vdW against r²SCAN+rVV10": {"on_each_member's_sign": {"agree": 5, "disagree": 0}, "on_each_pair's_order": {"agree": 8, "disagree": 0, "too_close_to_tell": 2}, "mean_difference": -40.0, "mean_absolute_difference_as_percent_of_the_mean_size": 8.0, "mean_absolute_difference_in_changes_between_members_as_percent_of_their_mean_size": 47.4}, "RPBE against r²SCAN+rVV10": {"on_each_member's_sign": {"agree": 2, "disagree": 0}, "on_each_pair's_order": {"agree": 0, "disagree": 0, "too_close_to_tell": 1}, "mean_difference": -50.0, "mean_absolute_difference_as_percent_of_the_mean_size": 10.9, "mean_absolute_difference_in_changes_between_members_as_percent_of_their_mean_size": 66.7}}}, {"quantity": "the width of the film's window of self-limited growth up to 400 °C, in K (25 for each temperature in it)", "methods_and_checks": ["Our own mean-field simulations of thermal ALD on one face of the film, every 25 °C from 50 to 650 °C, with rate constants from plane-wave DFT: rev-vdW-DF2's structures and vibrations, and each functional's single points. Doses are 10 Pa of the precursor for 2 s and 100 Pa of each co-reactant for 10 s. optB88-vdW is close kin to rev-vdW-DF2, and RPBE has no dispersion, which can give a molecule a false barrier to landing. The model has only the film's own surface and buries free carbon only where a quantity says so, so it can miss the decomposition that ends a real window. It assumes that by-products never return, so that an uphill cycle can run, that a dose of Si or B limits itself, and that just one layer of a compound film can react in a cycle, and mixes freely. It also assumes that H and a co-reactant's own species don't crowd the precursor's, though in DFT's layers they do. Many windows rest on that, so a note gives rev-vdW-DF2's value with shared crowding where it differs. Each cycle has its own list of steps, whose choice can change a carbon-bearing precursor's growth hundreds of times, and decide whether there is any. A full layer can jam, since a step's products need their whole size in it, which can give a false lack of growth. Growth can be very sensitive to those sizes: making one residue 7% smaller cut one cycle's a hundredfold, and giving fragments that differ only in H their own sizes, in place of one, moved some onsets by over 200 K, in several functionals alike. Growth counts as the film's where it's near its composition, the precursor doesn't go on depositing with its residues, and no one foreign solid stays favoured, with over one atom a nm² of its foreign elements on the face, through all the doses (in unlimited growth, the precursor's) of the last cycle, or of most of the last ones where they swing. One usually is after some dose, so a real film may be impure. Growth doesn't count as self-limited where a longer dose of the precursor, or of a co-reactant with Al or Zn, was found to raise the deposit steeply, to several layers. All four functionals put every checked deposition from a halide, a carbonyl or RuO4 too far uphill, by about half of its enthalpy's mean size, so a lack of growth, or etching, may be false even where they agree. This model missed our pass mark against published processes (70% of each outcome right, and temperatures within 50 K, better than guessing their median and 75% in order). So did an earlier version, whose cases guided its changes. It ran at its own doses, on flat faces, and is fitted to no case, but wasn't built blind to any. Growth counted, self-limited or not, at any temperature that the paper tried, unless one foreign solid stayed favoured. The figures are rev-vdW-DF2's. Its new cases are too few for a pass. Of 6 processes that grew the metal, it grew it in 3, but all of those are just old cases with one more dose. In 6 that grew an oxide or a nitride, it grew no metal, but nothing else either. For 7 precursors, its temperatures of decomposition were a mean 219 K from the published ones (42% of the absolute temperature; +162 K with its sign), or 120 K (23%; +40 K) if their carbon can become graphite, against 85 K for guessing their median. Many of the published ones are only upper bounds, and one is disputed. On the old cases, which are no test of the changes, it grew the metal in 19 of the 24 that did (RPBE in 4, and rev-vdW-DF2 in 2 if every adsorbate crowds every other), and wrongly in 3 of the 11 that didn't. It was off by 78 K (16%; +58 K) in 18 lowest reported temperatures of growth, against 47 K for guessing, and by 267 K (50%; +255 K) in 8 of decomposition, or 126 K (24%; +37 K) with graphite, against 86 K. Temperatures outside 50 to 650 °C count as those ends, and without graphite 9 of the 15 precursors didn't decompose below 650 °C. Most of the processes that grew the metal burn the ligands of Ru, Rh or Ir, and none confirms the model's growth from a chloride, or of a silicide or an aluminide. The model also missed our pass mark on published processes for Co, Cu, Ni, Pt, W and four nitrides, with no silicide or aluminide among them. They were listed beforehand, but the model was then changed after runs on closely related cycles, and a few weren't calculated. In rev-vdW-DF2 it grew the metal in 13 of 15 that did (7 if every adsorbate crowds every other, and 4 in RPBE), though two of those were only a Cu precursor's own decomposition. The count stayed at 13 until more of nitrogen's steps were added, which made it 14, but that came after these results had been seen, so the gain is no test. It grew the metal in just 2 of 12 more that had been set aside as poorer tests. It grew a conducting nitride in 2 of 10 that did, and only from 450 °C. Of 28 that gave an oxide, another nitride or nothing, it wrongly grew the conductor in 11 (4 with that crowding), and nothing in 14. With O₂ or O₃ as the only co-reactant, all 12 processes of Co, Cu, Ni and W really gave oxides, but it gave the metal in 7. It was off by a mean 122 K (23% of the absolute temperature; +89 K with its sign) in 11 lowest reported temperatures of growth, most of all on the nitrides, against 79 K for guessing their median. In 11 temperatures of decomposition, many only bounds and none on Cu or Ni, it was off by 264 K (51%; +264 K), or 135 K (26%; +84 K) with graphite, against 66 K. Those figures count as 650 °C the 2 that didn't grow below that, and the 7 that didn't decompose (1 with graphite)."], "members": [{"member": "Rh(C2H4)2(acac)", "note": "In the model all sites are alike, and each fragment and top has the best place that was found, so on this face every site can act as the step's edge, and the terraces have no paths of their own. The precursor's carbon has no sink in the model's main runs, so any that stays shuts the face, and limits the growth by assumption. A lack of deposition by the precursor alone, or a window's upper end, is therefore no sign that it's stable. In the other limit, if its carbon can also become graphite with no barrier, which may be too easy, the precursor alone first goes on depositing at 150 °C in rev-vdW-DF2. Only bare C atoms and chains become graphite, so any other fragments can jam the face, and delay that by over 100 K. Near or below the simulated amounts of C*, DFT's layers rebuild the face or react, so their saturation is unsure, and a real face may go on reacting.", "rev-vdW-DF2": 0.0, "r²SCAN+rVV10": 0.0, "optB88-vdW": 0.0, "RPBE": 0.0}, {"member": "Rh(acac)(CO)2", "note": "In the model all sites are alike, and each fragment and top has the best place that was found, so on this face every site can act as the step's edge, and the terraces have no paths of their own. As the precursor lands, a ligand already lets go of much of its hold on the metal, so its binding includes that, and its first barriers aren't those of the whole molecule. Whether a search finds such a form is partly chance, and can make similar precursors' binding differ by over 2 eV. The precursor's carbon has no sink in the model's main runs, so any that stays shuts the face, and limits the growth by assumption. A lack of deposition by the precursor alone, or a window's upper end, is therefore no sign that it's stable. In the other limit, if its carbon can also become graphite with no barrier, which may be too easy, the precursor alone first goes on depositing at 125 °C in rev-vdW-DF2. Only bare C atoms and chains become graphite, so any other fragments can jam the face, and delay that by over 100 K. Near or below the simulated amounts of C*, DFT's layers rebuild the face or react, so their saturation is unsure, and a real face may go on reacting.", "rev-vdW-DF2": 0.0, "r²SCAN+rVV10": 0.0, "optB88-vdW": 0.0, "RPBE": 0.0}, {"member": "Rh(acac)(cod)", "note": "In the model all sites are alike, and each fragment and top has the best place that was found, so on this face every site can act as the step's edge, and the terraces have no paths of their own. As the precursor lands, a ligand already lets go of much of its hold on the metal, so its binding includes that, and its first barriers aren't those of the whole molecule. Whether a search finds such a form is partly chance, and can make similar precursors' binding differ by over 2 eV. The precursor's carbon has no sink in the model's main runs, so any that stays shuts the face, and limits the growth by assumption. A lack of deposition by the precursor alone, or a window's upper end, is therefore no sign that it's stable. In the other limit, if its carbon can also become graphite with no barrier, which may be too easy, the precursor alone first goes on depositing at 275 °C in rev-vdW-DF2. Only bare C atoms and chains become graphite, so any other fragments can jam the face, and delay that by over 100 K.", "rev-vdW-DF2": 0.0, "r²SCAN+rVV10": 0.0, "optB88-vdW": 0.0, "RPBE": 0.0}, {"member": "Rh(acac)3", "note": "In the model all sites are alike, and each fragment and top has the best place that was found, so on this face every site can act as the step's edge, and the terraces have no paths of their own. The precursor's carbon has no sink in the model's main runs, so any that stays shuts the face, and limits the growth by assumption. A lack of deposition by the precursor alone, or a window's upper end, is therefore no sign that it's stable. In the other limit, if its carbon can also become graphite with no barrier, which may be too easy, the precursor alone first goes on depositing at 200 °C in rev-vdW-DF2. Only bare C atoms and chains become graphite, so any other fragments can jam the face, and delay that by over 100 K. Near or below the simulated amounts of C*, DFT's layers rebuild the face or react, so their saturation is unsure, and a real face may go on reacting.", "rev-vdW-DF2": 0.0, "r²SCAN+rVV10": 0.0, "optB88-vdW": 0.0, "RPBE": 0.0}, {"member": "Rh(hfac)(CO)2", "note": "In the model all sites are alike, and each fragment and top has the best place that was found, so on this face every site can act as the step's edge, and the terraces have no paths of their own. As the precursor lands, a ligand already lets go of much of its hold on the metal, so its binding includes that, and its first barriers aren't those of the whole molecule. Whether a search finds such a form is partly chance, and can make similar precursors' binding differ by over 2 eV. The precursor's carbon has no sink in the model's main runs, so any that stays shuts the face, and limits the growth by assumption. A lack of deposition by the precursor alone, or a window's upper end, is therefore no sign that it's stable. In the other limit, if its carbon can also become graphite with no barrier, which may be too easy, the precursor alone still stops up to 650 °C in rev-vdW-DF2. Other residues, or fragments that don't reach bare C, can still shut the face, so that is no sign of stability either. Near or below the simulated amounts of C*, DFT's layers rebuild the face or react, so their saturation is unsure, and a real face may go on reacting.", "rev-vdW-DF2": 0.0, "r²SCAN+rVV10": 0.0, "optB88-vdW": 0.0, "RPBE": 0.0}, {"member": "[RhCl(CO)2]2", "note": "In the model all sites are alike, and each fragment and top has the best place that was found, so on this face every site can act as the step's edge, and the terraces have no paths of their own. The precursor's carbon has no sink in the model's main runs, so any that stays shuts the face, and limits the growth by assumption. A lack of deposition by the precursor alone, or a window's upper end, is therefore no sign that it's stable. In the other limit, if its carbon can also become graphite with no barrier, which may be too easy, the precursor alone first goes on depositing at 175 °C in rev-vdW-DF2. Only bare C atoms and chains become graphite, so any other fragments can jam the face, and delay that by over 100 K. AlCl or RhCl3 (which is assumed to be as volatile as RhI3) leaves as fast as its vapour pressure in the model allows at 475 to 575 °C in rev-vdW-DF2; 300 to 375 and 550 to 650 °C in r²SCAN+rVV10; 175 and 525 to 650 °C in optB88-vdW. That rate is an upper bound, and the pressure can be several powers of ten off, so any etching, onset or end of growth there is unsure. Growth counts as self-limited at 275 °C in r²SCAN+rVV10, but may not be saturated, since at up to 100 K less the deposit rises steeply with a longer dose. At 175 to 250 °C in rev-vdW-DF2; 250 to 350 °C in r²SCAN+rVV10; 200 to 250 °C in optB88-vdW; 250 °C in RPBE the cycles don't settle, but swing, and their mean is given. Such swings need the model's uniform layer, and may not be real. Near or below the simulated amounts of C*, DFT's layers rebuild the face or react, so their saturation is unsure, and a real face may go on reacting.", "rev-vdW-DF2": 0.0, "r²SCAN+rVV10": 0.0, "optB88-vdW": 0.0, "RPBE": 0.0}, {"member": "[RhCl(PF3)2]2", "note": "In the model all sites are alike, and each fragment and top has the best place that was found, so on this face every site can act as the step's edge, and the terraces have no paths of their own. RhCl3 (which is assumed to be as volatile as RhI3) leaves as fast as its vapour pressure in the model allows at 550 to 625 °C in r²SCAN+rVV10; 525 to 550 °C in optB88-vdW. That rate is an upper bound, and the pressure can be several powers of ten off, so any etching, onset or end of growth there is unsure. At 300 to 325 °C in optB88-vdW growth counts as unlimited only because it's over 30 atoms a nm². It may be saturated, since one layer of Al can reduce about 70 of a monohalide. At 200 °C in optB88-vdW, where no growth is given, Rh starts to deposit within 200 more cycles, though perhaps not as the pure film. A functional was run so long at one temperature at most, so growth may start late at others too. At 225 to 300 °C in optB88-vdW; 250 to 350 °C in RPBE the cycles don't settle, but swing, and their mean is given. Such swings need the model's uniform layer, and may not be real. Near or below the simulated amounts of C*, DFT's layers rebuild the face or react, so their saturation is unsure, and a real face may go on reacting.", "rev-vdW-DF2": 0.0, "r²SCAN+rVV10": 0.0, "optB88-vdW": 0.0, "RPBE": 0.0}], "agreement": {"margin": 25.0, "all methods but RPBE": {"on_each_member's_sign": {"agree": 0, "disagree": 0, "too_close_to_tell": 7}, "on_each_pair's_order": {"agree": 0, "disagree": 0, "too_close_to_tell": 21}}, "all methods": {"on_each_member's_sign": {"agree": 0, "disagree": 0, "too_close_to_tell": 7}, "on_each_pair's_order": {"agree": 0, "disagree": 0, "too_close_to_tell": 21}}, "r²SCAN+rVV10 against rev-vdW-DF2": {"on_each_member's_sign": {"agree": 0, "disagree": 0, "too_close_to_tell": 7}, "on_each_pair's_order": {"agree": 0, "disagree": 0, "too_close_to_tell": 21}, "mean_difference": 0.0, "mean_absolute_difference_as_percent_of_the_mean_size": null, "mean_absolute_difference_in_changes_between_members_as_percent_of_their_mean_size": null}, "optB88-vdW against rev-vdW-DF2": {"on_each_member's_sign": {"agree": 0, "disagree": 0, "too_close_to_tell": 7}, "on_each_pair's_order": {"agree": 0, "disagree": 0, "too_close_to_tell": 21}, "mean_difference": 0.0, "mean_absolute_difference_as_percent_of_the_mean_size": null, "mean_absolute_difference_in_changes_between_members_as_percent_of_their_mean_size": null}, "RPBE against rev-vdW-DF2": {"on_each_member's_sign": {"agree": 0, "disagree": 0, "too_close_to_tell": 7}, "on_each_pair's_order": {"agree": 0, "disagree": 0, "too_close_to_tell": 21}, "mean_difference": 0.0, "mean_absolute_difference_as_percent_of_the_mean_size": null, "mean_absolute_difference_in_changes_between_members_as_percent_of_their_mean_size": null}}}]}